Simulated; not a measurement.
{"material": "Pm-3m Ti₃InN(111) on P312 SrGeTeO₆(0001)", "family": "metals on semiconductors and insulators", "design": {"substrate": "SrGeTeO6", "film": "Ti3InN", "fit": 1}, "method": "One abrupt interface between two stoichiometric slabs in vacuum, at 0 K, with the film strained to the substrate. Indices are on the axes of each space group's standard setting. Each crystal was relaxed beforehand in r²SCAN+rVV10 in VASP. The learned potential PET-MAD ranked its faces and endings, and with D3 chose the arrangement, and but for magnetic metals and some other magnets set the film's thinning and inner displacements and each slab's far face, which DFT holds as they are. r²SCAN+rVV10 in our DFT code (PAW, 480 eV, dipole correction) relaxed up to 6 Å on each side of the interface, and the same atoms of each slab alone, for up to three pairs of endings. The values are those of the pair with the highest work of separation less the cost of its two cuts, which is the potential's less what the bare slabs gain in DFT. Band edges are those of the unstrained bulk crystals in HSE06, plus any spin–orbit shift from r²SCAN in VASP, lined up by the atoms' potentials in each slab's middle, and followed to the interface along any field there.", "check_against_measurements": {"summary": "The barriers were compared with published measurements on 249 pairs, whatever face was measured and with a pair's two barriers related by its measured gap, and were 0.45 eV off for electrons and 0.53 for holes (root mean square), with the largest misses on wide gaps. Their differences between two substrates under one metal beat predicting none, though for electrons only narrowly without the gaps of over 5 eV, but those between two metals on one substrate didn't: they were 0.44 eV off against 0.38, though 70% of those measured at 0.2 eV or more had the right sign. The works were compared with those of 62 pairs, mostly from liquid drops on ceramics or glass and then raised by 28% (the median by which the solid metals' calculated surface energies exceed their liquids' measured surface tensions), and were 0.76 J/m² too high on average, most of all on nitrides, SiC and diamond, and their differences were worse than predicting none (1.04 against 0.54 J/m²). The dipole is unchecked. Where two metals' barriers were calculated to differ by 0.65 eV or more, the measured difference was typically a third of that, so a ranking of metals is the calculation's, and may not hold in real contacts. The 25 electron barriers that were calculated at 0.6 eV or less, with 1.5 eV or more for holes, were 0.5 eV too low on average. About a fifth of the library was added after this comparison: most of its magnets, ordered alloys and semimetals, every crystal of over 24 atoms, and those with Pr, Nd or a noble gas. Eleven electron barriers with those metals, seven of them Cr's, were then 0.77 eV off, or 0.43 without Cr on BN, which was 2.2 eV too low. Three more were stopped unfinished.", "properties": {"electron barrier": {"bar": "missed, with an error in a change of substrate of 0.63 eV, against a bar of 0.40 and 1.31 for predicting no change", "least_change_taken_as_resolved": "0.65 eV"}, "hole barrier": {"bar": "missed, with an error in a change of substrate of 0.80 eV, against a bar of 0.40 and 1.71 for predicting no change", "least_change_taken_as_resolved": "0.8 eV"}}, "failed": {"a barrier's change between two metals on one substrate": "an error of 0.44 eV, against a bar of 0.40 and 0.38 for predicting no change", "work of separation": "an error in a change of 1.04 J/m², against a bar of 0.45 and 0.54 for predicting no change"}}, "known_limit": "Against measurements of liquid metals on crystals with a gap, this method's works of separation did worse than predicting no change. They are those of ideal, clean faces, and can be many times the measured ones, above all on diamond, SiC and nitrides.", "warnings": ["Nothing tests how far the two crystals would react in time, or whether this interface could be grown. Other faces, endings or oxygen contents can give very different values."], "caution": "Some of these results are doubtful; see the notes after them.", "substrate": {"formula": "SrGeTeO6", "space_group": "P312", "lattice_lengths_A": [5.067, 5.067, 5.397], "face": "(0001)", "cells_in_the_ending": 2, "outer_planes_before_relaxing": "Sr, O₆ at 1.6 Å, Ge₂Te₂ at 2.7 Å", "on_the_relaxed_bare_face": "each element's outermost atom lies at a depth of 0.0 Å for Sr, 1.1 Å for O, 2.2 Å for Te and 2.2 Å for Ge", "hse06_gap_eV": 5.25, "r2scan_rvv10_gap_without_spin_orbit_coupling_eV": 4.07, "spin_orbit_coupling_included": true, "bare_ionisation_energy_eV": 5.62, "bare_electron_affinity_eV": 0.37}, "film": {"formula": "Ti3InN", "space_group": "Pm-3m", "lattice_lengths_A": [4.179, 4.179, 4.179], "face": "(111)", "cells_in_the_ending": 1, "outer_planes_before_relaxing": "Ti₃In, N at 1.2 Å, Ti₃In at 2.4 Å", "on_the_relaxed_bare_face": "each element's outermost atom lies at a depth of 0.0 Å for In, 0.5 Å for Ti and 1.6 Å for N", "note": "The lattice lengths are the unstrained crystal's, and the bare levels the strained film's.", "bare_work_function_eV": 4.59}, "fit": "3 cells of Ti₃InN(111) on 4 of SrGeTeO₆(0001), with [11-2] along [11-20], in 88.9 Å² and 219 atoms; the film is strained by −1.0% and −1.0% in the plane and +1.2% along its normal", "values": {"electron_barrier_eV": 2.92, "hole_barrier_eV": 2.32, "work_of_separation_J_per_m2": 0.41, "shortest_distance_across_A": 3.14, "interface_dipole_eV": 1.29}, "standard_errors": {}, "definitions": {"electron_barrier_eV": "The substrate's conduction edge less the Fermi level.", "hole_barrier_eV": "The Fermi level less the substrate's valence edge.", "work_of_separation_J_per_m2": "The energy to part the interface into two relaxed slabs, with the film still strained.", "shortest_distance_across_A": "The shortest distance between an atom of the substrate and one of the film.", "interface_dipole_eV": "How far joining raises the film's levels against the substrate's, from where a common vacuum level puts them."}, "search": ["the learned potential PET-MAD, with D3's dispersion, relaxed 32 placings of 2 pairs of endings, and has a work of separation of 0.43 J/m² for this one", "SrGeTeO₆(0001) is made neutral by a partly filled outer plane, and ends, before relaxing and in 2 cells of its face, in Sr, O₆ at 1.6 Å, Ge₂Te₂ at 2.7 Å", "Ti₃InN ends, before relaxing and in one cell of its face, in Ti₃In, N at 1.2 Å, Ti₃In at 2.4 Å"], "other_endings": ["in the same DFT with Ti₃InN ending in N, Ti₃In at 1.2 Å, N at 2.4 Å, which ranks 0.02 J/m² behind: electron barrier 3.72 eV, hole barrier 1.53 eV, dipole +0.77 eV and work of separation 0.36 J/m², with a bare work function of 4.86 eV for Ti₃InN and N–Sr nearest across (its joined cell's furthest atom, of Sr, moved 0.49 Å)"], "bonding": "shortest distance across 3.14 Å (Ti–Sr, the film's atom first); contacts within 1.17 times their covalent radii and 0.7 Å of both atoms' shortest: Ti–Sr 2.2 per nm² at 3.14–3.15 Å, In–Sr 3.4 per nm² at 3.73–3.83 Å", "structure": {"cell_A": [[-10.134, 0.0, 0.0], [5.067, -8.777, 0.0], [0.0, 0.0, 48.0]], "symbols": "Sr O O O O O O Ge Te Ge Te O O O O O O Sr Sr O O O O O O Ge Te Ge Te O O O O O O Sr Sr O O O O O O Ge Te Ge Te O O O O O O Sr Sr O O O O O O Ge Te Ge Te O O O O O O Sr Sr O O O O O O Ge Te Ge Te O O O O O O Sr Sr O O O O O O Ge Te Ge Te O O O O O O Sr Sr O O O O O O Ge Te Ge Te O O O O O O Sr Sr O O O O O O Ge Te Ge Te O O O O O O Sr N Ti Ti Ti In N Ti Ti Ti In N Ti Ti Ti In N Ti Ti Ti In N Ti Ti Ti In N Ti Ti Ti In N Ti Ti Ti In N Ti Ti Ti In N Ti Ti Ti In N Ti Ti Ti In N Ti Ti Ti In N Ti Ti Ti In N Ti Ti Ti In N Ti Ti Ti In N Ti Ti Ti In", "substrate_atoms": 144, "positions_from_the_learned_potential_A": [[-7.54, -4.41, 6.98], [-1.53, -6.02, 8.19], [0.65, -4.41, 8.21], [-1.53, -2.66, 8.15], [-6.58, -6.14, 8.14], [-4.59, -4.42, 8.11], [-4.14, -7.07, 8.18], [-2.54, -1.5, 9.24], [-0.03, -2.95, 9.3], [-5.05, -5.81, 9.27], [-2.5, -7.29, 9.22], [-0.98, -1.65, 10.36], [-0.6, -4.44, 10.35], [-3.45, -2.76, 10.34], [-3.5, -6.03, 10.32], [-5.7, -4.38, 10.33], [-6.01, -7.08, 10.33], [-7.6, -4.38, 11.97], [-2.53, -4.4, 11.97], [-1.56, -6.05, 13.6], [0.6, -4.4, 13.6], [-1.58, -2.71, 13.6], [-6.63, -6.05, 13.6], [-4.46, -4.4, 13.6], [-4.11, -7.1, 13.6], [-2.53, -1.46, 14.67], [0.0, -2.93, 14.67], [-5.07, -5.85, 14.67], [-2.53, -7.31, 14.67], [-0.98, -1.66, 15.75], [-0.6, -4.4, 15.75], [-3.49, -2.71, 15.75], [-3.51, -6.05, 15.75], [-5.67, -4.4, 15.75], [-6.02, -7.1, 15.75], [2.53, -4.39, 17.37], [-2.53, -4.39, 17.37], [-1.56, -6.05, 18.99], [0.6, -4.4, 18.99], [-1.58, -2.71, 18.99], [-6.63, -6.05, 18.99], [-4.46, -4.4, 18.99], [-4.11, -7.1, 18.99], [-2.53, -1.46, 20.07], [0.0, -2.93, 20.07], [-5.07, -5.85, 20.07], [-2.53, -7.31, 20.07], [-0.98, -1.66, 21.14], [-0.6, -4.4, 21.14], [-3.49, -2.71, 21.14], [-3.51, -6.05, 21.14], [-5.67, -4.4, 21.14], [-6.02, -7.1, 21.14], [2.52, -4.39, 22.76], [-2.53, -4.39, 22.76], [-1.56, -6.06, 24.38], [0.62, -4.41, 24.41], [-1.58, -2.73, 24.41], [-6.65, -5.99, 24.42], [-4.44, -4.42, 24.39], [-4.16, -7.1, 24.37], [-2.5, -1.45, 25.45], [0.02, -2.91, 25.51], [-5.1, -5.85, 25.5], [-2.57, -7.34, 25.42], [-1.03, -1.74, 26.61], [-0.6, -4.43, 26.54], [-3.54, -2.61, 26.56], [-3.53, -6.07, 26.52], [-5.6, -4.39, 26.6], [-5.99, -7.1, 26.57], [-2.58, -4.35, 27.74], [-10.08, -0.02, 6.98], [-4.07, -1.63, 8.19], [-1.89, -0.03, 8.21], [1.0, -7.05, 8.15], [-9.12, -1.75, 8.14], [-7.13, -0.03, 8.11], [-6.67, -2.68, 8.18], [-0.01, -5.89, 9.24], [2.51, -7.33, 9.3], [-7.58, -1.42, 9.27], [-5.03, -2.91, 9.22], [1.56, -6.03, 10.36], [-3.13, -0.05, 10.35], [-0.92, -7.15, 10.34], [-6.03, -1.64, 10.32], [-3.17, -8.77, 10.33], [-8.54, -2.69, 10.33], [-5.07, -8.77, 11.97], [-5.07, -0.01, 11.97], [-4.09, -1.66, 13.6], [-1.93, -0.01, 13.6], [0.95, -7.1, 13.6], [-9.16, -1.66, 13.6], [-7.0, -0.01, 13.6], [-6.65, -2.71, 13.6], [0.0, -5.85, 14.67], [2.53, -7.31, 14.67], [-7.6, -1.46, 14.67], [-5.07, -2.93, 14.67], [1.56, -6.05, 15.75], [-3.14, -0.01, 15.75], [-0.95, -7.1, 15.75], [-6.04, -1.66, 15.75], [-8.21, -0.01, 15.75], [-8.55, -2.71, 15.75], [0.0, 0.0, 17.37], [-5.07, 0.0, 17.37], [-4.09, -1.66, 18.99], [-1.93, -0.01, 18.99], [0.95, -7.1, 18.99], [-9.16, -1.66, 18.99], [-7.0, -0.01, 18.99], [-6.65, -2.71, 18.99], [0.0, -5.85, 20.07], [2.53, -7.31, 20.07], [-7.6, -1.46, 20.07], [-5.07, -2.93, 20.07], [1.56, -6.05, 21.14], [-3.14, -0.01, 21.14], [-0.95, -7.1, 21.14], [-6.04, -1.66, 21.14], [-8.21, -0.01, 21.14], [-8.55, -2.71, 21.14], [-0.01, -0.01, 22.76], [0.01, -8.77, 22.76], [-4.09, -1.66, 24.38], [3.16, -8.78, 24.41], [0.95, -7.12, 24.42], [-9.18, -1.63, 24.4], [-6.99, -0.04, 24.37], [-6.69, -2.72, 24.38], [0.02, -5.85, 25.46], [2.56, -7.29, 25.52], [-7.64, -1.47, 25.5], [-5.1, -2.94, 25.44], [1.49, -6.14, 26.63], [-3.09, -0.04, 26.56], [-1.02, -7.02, 26.55], [-6.06, -1.65, 26.51], [-8.16, -0.01, 26.57], [-8.53, -2.72, 26.57], [-0.01, -8.73, 27.74], [-5.16, -2.82, 41.02], [-0.95, -4.26, 40.2], [-0.95, -1.38, 40.21], [-3.45, -2.82, 40.2], [1.6, -8.67, 40.08], [-1.78, -2.82, 38.91], [-2.62, -1.36, 37.68], [-2.62, -4.28, 37.68], [-0.1, -8.67, 37.68], [-5.16, -2.82, 37.65], [1.59, -8.67, 36.47], [0.75, -7.21, 35.25], [-4.32, -1.36, 35.25], [3.28, -8.67, 35.25], [-1.79, -2.82, 35.25], [-5.17, -2.85, 34.05], [-0.94, -4.29, 32.87], [-0.89, -1.31, 32.84], [-3.48, -2.77, 32.84], [1.63, -8.64, 32.9], [-1.72, -2.76, 31.72], [-2.55, -1.35, 30.49], [2.48, -7.2, 30.37], [-0.09, -8.67, 30.75], [-5.1, -2.8, 30.13], [-0.09, -5.74, 41.02], [4.12, -7.18, 40.2], [-6.02, -4.31, 40.21], [1.62, -5.75, 40.2], [1.6, -2.82, 40.08], [3.28, -5.74, 38.91], [2.44, -4.28, 37.68], [2.44, -7.21, 37.68], [-0.1, -2.82, 37.68], [-0.09, -5.74, 37.65], [1.59, -2.82, 36.47], [0.75, -1.36, 35.25], [0.75, -4.28, 35.25], [-6.85, -2.82, 35.25], [3.28, -5.74, 35.25], [-0.06, -5.76, 34.05], [4.12, -7.2, 32.73], [-5.99, -4.26, 32.72], [1.57, -5.75, 32.72], [1.61, -2.84, 32.81], [3.27, -5.72, 31.55], [2.47, -4.36, 30.25], [-7.66, -1.34, 30.44], [-0.13, -2.84, 30.45], [-0.14, -5.79, 30.13], [4.97, -8.67, 41.02], [-6.02, -1.33, 40.2], [-0.95, -7.23, 40.21], [-3.45, -8.67, 40.2], [-3.47, -5.74, 40.08], [-1.78, -8.67, 38.91], [-2.62, -7.21, 37.68], [-7.69, -1.35, 37.68], [-5.16, -5.75, 37.68], [4.97, -8.67, 37.65], [-3.48, -5.74, 36.47], [-4.32, -4.28, 35.25], [-4.32, -7.21, 35.25], [-1.79, -5.75, 35.25], [-1.79, -8.67, 35.25], [4.94, -8.62, 34.06], [-6.0, -1.36, 32.87], [-0.98, -7.18, 32.84], [-3.54, -8.69, 32.84], [-3.51, -5.76, 32.89], [-1.87, -8.69, 31.71], [-2.68, -7.27, 30.48], [-2.64, -4.29, 30.75], [-5.19, -5.78, 30.35], [4.98, -8.71, 29.6]], "relaxed_positions_A": [[-7.54, -4.41, 6.98], [-1.53, -6.02, 8.19], [0.65, -4.41, 8.21], [-1.53, -2.66, 8.15], [-6.58, -6.14, 8.14], [-4.59, -4.42, 8.11], [-4.14, -7.07, 8.18], [-2.54, -1.5, 9.24], [-0.03, -2.95, 9.3], [-5.05, -5.81, 9.27], [-2.5, -7.29, 9.22], [-0.98, -1.65, 10.36], [-0.6, -4.44, 10.35], [-3.45, -2.76, 10.34], [-3.5, -6.03, 10.32], [-5.7, -4.38, 10.33], [-6.01, -7.08, 10.33], [-7.6, -4.38, 11.97], [-2.53, -4.4, 11.97], [-1.56, -6.05, 13.6], [0.6, -4.4, 13.6], [-1.58, -2.71, 13.6], [-6.63, -6.05, 13.6], [-4.46, -4.4, 13.6], [-4.11, -7.1, 13.6], [-2.53, -1.46, 14.67], [0.0, -2.93, 14.67], [-5.07, -5.85, 14.67], [-2.53, -7.31, 14.67], [-0.98, -1.66, 15.75], [-0.6, -4.4, 15.75], [-3.49, -2.71, 15.75], [-3.51, -6.05, 15.75], [-5.67, -4.4, 15.75], [-6.02, -7.1, 15.75], [2.53, -4.39, 17.37], [-2.53, -4.39, 17.37], [-1.56, -6.05, 18.99], [0.6, -4.4, 18.99], [-1.58, -2.71, 18.99], [-6.63, -6.05, 18.99], [-4.46, -4.4, 18.99], [-4.11, -7.1, 18.99], [-2.53, -1.46, 20.07], [0.0, -2.93, 20.07], [-5.07, -5.85, 20.07], [-2.53, -7.31, 20.07], [-0.98, -1.66, 21.14], [-0.6, -4.4, 21.14], [-3.49, -2.71, 21.14], [-3.51, -6.05, 21.14], [-5.67, -4.4, 21.14], [-6.02, -7.1, 21.14], [2.52, -4.39, 22.77], [-2.52, -4.39, 22.76], [-1.55, -6.05, 24.39], [0.62, -4.39, 24.41], [-1.58, -2.73, 24.42], [-6.64, -6.01, 24.42], [-4.45, -4.42, 24.39], [-4.14, -7.09, 24.39], [-2.51, -1.45, 25.46], [0.03, -2.9, 25.52], [-5.1, -5.85, 25.51], [-2.56, -7.33, 25.44], [-1.05, -1.76, 26.62], [-0.55, -4.43, 26.55], [-3.57, -2.6, 26.57], [-3.52, -6.06, 26.53], [-5.6, -4.39, 26.59], [-5.99, -7.09, 26.57], [-2.54, -4.32, 27.69], [-10.08, -0.02, 6.98], [-4.07, -1.63, 8.19], [-1.89, -0.03, 8.21], [1.0, -7.05, 8.15], [-9.12, -1.75, 8.14], [-7.13, -0.03, 8.11], [-6.67, -2.68, 8.18], [-0.01, -5.89, 9.24], [2.51, -7.33, 9.3], [-7.58, -1.42, 9.27], [-5.03, -2.91, 9.22], [1.56, -6.03, 10.36], [-3.13, -0.05, 10.35], [-0.92, -7.15, 10.34], [-6.03, -1.64, 10.32], [-3.17, -8.77, 10.33], [-8.54, -2.69, 10.33], [-5.07, -8.77, 11.97], [-5.07, -0.01, 11.97], [-4.09, -1.66, 13.6], [-1.93, -0.01, 13.6], [0.95, -7.1, 13.6], [-9.16, -1.66, 13.6], [-7.0, -0.01, 13.6], [-6.65, -2.71, 13.6], [0.0, -5.85, 14.67], [2.53, -7.31, 14.67], [-7.6, -1.46, 14.67], [-5.07, -2.93, 14.67], [1.56, -6.05, 15.75], [-3.14, -0.01, 15.75], [-0.95, -7.1, 15.75], [-6.04, -1.66, 15.75], [-8.21, -0.01, 15.75], [-8.55, -2.71, 15.75], [0.0, 0.0, 17.37], [-5.07, 0.0, 17.37], [-4.09, -1.66, 18.99], [-1.93, -0.01, 18.99], [0.95, -7.1, 18.99], [-9.16, -1.66, 18.99], [-7.0, -0.01, 18.99], [-6.65, -2.71, 18.99], [0.0, -5.85, 20.07], [2.53, -7.31, 20.07], [-7.6, -1.46, 20.07], [-5.07, -2.93, 20.07], [1.56, -6.05, 21.14], [-3.14, -0.01, 21.14], [-0.95, -7.1, 21.14], [-6.04, -1.66, 21.14], [-8.21, -0.01, 21.14], [-8.55, -2.71, 21.14], [-0.01, 0.0, 22.77], [0.01, -8.77, 22.76], [-4.09, -1.66, 24.39], [3.15, -8.78, 24.42], [0.96, -7.12, 24.42], [-9.18, -1.62, 24.42], [-6.98, -0.03, 24.39], [-6.68, -2.71, 24.38], [0.04, -5.84, 25.45], [2.57, -7.29, 25.53], [-7.64, -1.46, 25.5], [-5.1, -2.94, 25.43], [1.5, -6.13, 26.62], [-3.09, -0.03, 26.56], [-1.02, -6.99, 26.57], [-6.07, -1.69, 26.52], [-8.12, 0.0, 26.58], [-8.54, -2.7, 26.57], [-0.04, -8.74, 27.7], [-5.15, -2.84, 41.14], [-0.94, -4.28, 40.33], [-0.94, -1.4, 40.33], [-3.43, -2.85, 40.33], [1.61, -8.69, 40.2], [-1.77, -2.84, 39.04], [-2.61, -1.38, 37.8], [-2.61, -4.31, 37.8], [-0.08, -8.7, 37.81], [-5.15, -2.84, 37.77], [1.61, -8.7, 36.6], [0.76, -7.23, 35.38], [-4.31, -1.38, 35.37], [3.3, -8.7, 35.38], [-1.77, -2.84, 35.38], [-5.16, -2.87, 34.15], [-0.95, -4.3, 33.0], [-0.89, -1.35, 32.96], [-3.47, -2.79, 32.97], [1.65, -8.66, 32.97], [-1.73, -2.79, 31.79], [-2.54, -1.36, 30.61], [2.43, -7.17, 30.44], [-0.08, -8.67, 30.84], [-5.08, -2.78, 30.17], [-0.08, -5.77, 41.14], [4.13, -7.21, 40.33], [-6.0, -4.33, 40.33], [1.63, -5.77, 40.33], [1.61, -2.84, 40.2], [3.3, -5.77, 39.04], [2.46, -4.31, 37.8], [2.46, -7.23, 37.8], [-0.08, -2.85, 37.81], [-0.08, -5.77, 37.77], [1.61, -2.84, 36.6], [0.76, -1.38, 35.38], [0.76, -4.31, 35.37], [-6.84, -2.84, 35.38], [3.3, -5.77, 35.38], [-0.06, -5.77, 34.15], [4.14, -7.23, 32.86], [-5.99, -4.27, 32.84], [1.58, -5.76, 32.85], [1.62, -2.87, 32.86], [3.28, -5.74, 31.64], [2.5, -4.4, 30.24], [-7.59, -1.39, 30.57], [-0.12, -2.94, 30.58], [-0.18, -5.81, 30.17], [4.99, -8.69, 41.14], [-6.0, -1.36, 40.33], [-0.94, -7.26, 40.33], [-3.43, -8.7, 40.33], [-3.46, -5.77, 40.2], [-1.77, -8.69, 39.04], [-2.61, -7.23, 37.8], [-7.68, -1.38, 37.8], [-5.15, -5.77, 37.81], [4.99, -8.69, 37.77], [-3.46, -5.77, 36.6], [-4.3, -4.31, 35.38], [-4.31, -7.23, 35.37], [-1.77, -5.77, 35.38], [-1.77, -8.7, 35.38], [4.96, -8.66, 34.15], [-5.99, -1.36, 33.0], [-0.97, -7.2, 32.96], [-3.5, -8.71, 32.97], [-3.52, -5.79, 32.97], [-1.85, -8.7, 31.79], [-2.69, -7.29, 30.61], [-2.66, -4.31, 30.84], [-5.2, -5.72, 30.41], [5.01, -8.75, 30.07]], "largest_force_eV_per_A": 0.111}, "notes_on_the_results": {"warnings": ["SrGeTeO₆'s bare levels, and so the dipole, are those of its partly filled plane, and may be far from a real surface's. So may the line-up, where the crystals hardly bond."]}, "run_times": ["structure search with the learned potential PET-MAD and D3 (219 atoms): 891 s on 16 vCPUs (AMD EPYC).", "r²SCAN+rVV10 potentials and edges of a bulk crystal in our DFT code (9 atoms): 5 s on 16 vCPUs (AMD EPYC).", "HSE06 band edges of a bulk crystal in our DFT code (9 atoms): 10 s on 16 vCPUs (AMD EPYC).", "r²SCAN+rVV10 relaxation of a slab in our DFT code, 6 runs (75 to 219 atoms): 178 to 3,866 s each on 16 vCPUs (Intel Xeon).", "r²SCAN+rVV10 single point of a slab in our DFT code, 2 runs (219 atoms): 274 to 593 s each on 60 vCPUs (AMD EPYC).", "r²SCAN+rVV10 single point of a slab in our DFT code, 3 runs (75 to 144 atoms): 120 to 715 s each on 16 vCPUs (Intel Xeon)."]}